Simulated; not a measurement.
{"series": "Thermal ALD from TiF4 and Si3H8", "what_changes": "the film or its face", "about": "These values are gathered from the members' own records, and the series may have further members that aren't given here. A pair of members is compared in the methods that have both. The methods disagree on it if two put it in opposite orders, each by more than any stated margin, and it's otherwise too close to tell if one is within that margin. Signs are counted likewise. A percentage is null where the mean size is within the margin. Agreement between methods doesn't show that they're right.", "quantities": [{"quantity": "the lowest temperature at which the film grows, limited or not, in K", "methods_and_checks": ["Our own mean-field simulations of thermal ALD on one face of the film, every 25 °C from 50 to 650 °C, with rate constants from plane-wave DFT: rev-vdW-DF2's structures and vibrations, and each functional's single points. Doses are 10 Pa of the precursor for 2 s and 100 Pa of each co-reactant for 10 s. optB88-vdW is close kin to rev-vdW-DF2, and RPBE has no dispersion, which can give a molecule a false barrier to landing. The model has only the film's own surface and buries free carbon only where a quantity says so, so it can miss the decomposition that ends a real window. It assumes that by-products never return, so that an uphill cycle can run, that a dose of Si or B limits itself, and that just one layer of a compound film can react in a cycle, and mixes freely. It also assumes that H and a co-reactant's own species don't crowd the precursor's, though in DFT's layers they do. Many windows rest on that, so a note gives rev-vdW-DF2's value with shared crowding where it differs. Each cycle has its own list of steps, whose choice can change a carbon-bearing precursor's growth hundreds of times, and decide whether there is any. A full layer can jam, since a step's products need their whole size in it, which can give a false lack of growth. Growth counts as the film's where it's near its composition, the precursor doesn't go on depositing with its residues, and no one foreign solid stays favoured, with over one atom a nm² of its foreign elements on the face, through all the doses (in unlimited growth, the precursor's) of the last cycle, or of most of the last ones where they swing. One usually is after some dose, so a real film may be impure. Growth doesn't count as self-limited where a longer dose of the precursor, or of a co-reactant with Al or Zn, was found to raise the deposit steeply, to several layers. All four functionals put every checked deposition from a halide, a carbonyl or RuO4 too far uphill, by about half of its enthalpy's mean size, so a lack of growth, or etching, may be false even where they agree. This model missed our pass mark against published processes (70% of each outcome right, and temperatures within 50 K, better than guessing their median and 75% in order). So did an earlier version, whose cases guided its changes. It ran at its own doses, on flat faces, and is fitted to no case, but wasn't built blind to any. Growth counted, self-limited or not, at any temperature that the paper tried, unless one foreign solid stayed favoured. The figures are rev-vdW-DF2's. Its new cases are too few for a pass. Of 6 processes that grew the metal, it grew it in 3, but all of those are just old cases with one more dose. In 6 that grew an oxide or a nitride, it grew no metal, but nothing else either. For 7 precursors, its temperatures of decomposition were a mean 219 K from the published ones (42% of the absolute temperature; +162 K with its sign), or 120 K (23%; +40 K) if their carbon can become graphite, against 85 K for guessing their median. Many of the published ones are only upper bounds, and one is disputed. On the old cases, which are no test of the changes, it grew the metal in 19 of the 24 that did (RPBE in 4, and rev-vdW-DF2 in 2 if every adsorbate crowds every other), and wrongly in 3 of the 11 that didn't. It was off by 78 K (16%; +58 K) in 18 lowest reported temperatures of growth, against 47 K for guessing, and by 267 K (50%; +255 K) in 8 of decomposition, or 126 K (24%; +37 K) with graphite, against 86 K. Temperatures outside 50 to 650 °C count as those ends, and without graphite 9 of the 15 precursors didn't decompose below 650 °C. Most of the processes that grew the metal burn the ligands of Ru, Rh or Ir, and none confirms the model's growth from a chloride, or of a silicide or an aluminide. The model also missed our pass mark on published processes for Co, Cu, Ni, Pt, W and four nitrides, with no silicide or aluminide among them. They were listed beforehand, but the model was then changed after runs on closely related cycles, and a few weren't calculated. In rev-vdW-DF2 it grew the metal in 13 of 15 that did (7 if every adsorbate crowds every other, and 4 in RPBE), though two of those were only a Cu precursor's own decomposition. The count stayed at 13 until more of nitrogen's steps were added, which made it 14, but that came after these results had been seen, so the gain is no test. It grew the metal in just 2 of 12 more that had been set aside as poorer tests. It grew a conducting nitride in 2 of 10 that did, and only from 450 °C. Of 28 that gave an oxide, another nitride or nothing, it wrongly grew the conductor in 11 (4 with that crowding), and nothing in 14. With O₂ or O₃ as the only co-reactant, all 12 processes of Co, Cu, Ni and W really gave oxides, but it gave the metal in 7. It was off by a mean 122 K (23% of the absolute temperature; +89 K with its sign) in 11 lowest reported temperatures of growth, most of all on the nitrides, against 79 K for guessing their median. In 11 temperatures of decomposition, many only bounds and none on Cu or Ni, it was off by 264 K (51%; +264 K), or 135 K (26%; +84 K) with graphite, against 66 K. Those figures count as 650 °C the 2 that didn't grow below that, and the 7 that didn't decompose (1 with graphite)."], "members": [{"member": "C49-TiSi₂(021)", "note": "None up to 923 K in RPBE. With shared crowding, 573 K. TiF3 leaves as fast as its vapour pressure in the model allows at 375 to 450 °C in r²SCAN+rVV10; 325 to 350 °C in optB88-vdW. That rate is an upper bound, and the pressure can be several powers of ten off, so any etching, onset or end of growth there is unsure. In rev-vdW-DF2 at 350 to 400 °C a dose converts or removes nearly all of the main solid in the one layer within reach, so with a deeper reach it might go on.", "rev-vdW-DF2": 473.0, "r²SCAN+rVV10": 498.0, "optB88-vdW": 423.0}, {"member": "C54-TiSi₂(111)", "note": "None up to 923 K in RPBE. With shared crowding, none. TiF3 leaves as fast as its vapour pressure in the model allows at 375 to 425 °C in r²SCAN+rVV10; 325 to 350 °C in optB88-vdW. That rate is an upper bound, and the pressure can be several powers of ten off, so any etching, onset or end of growth there is unsure. In rev-vdW-DF2 at 350 to 400 °C a dose converts or removes nearly all of the main solid in the one layer within reach, so with a deeper reach it might go on. Near or below the simulated amounts of Si*, DFT's layers rebuild the face or react, so their saturation is unsure, and a real face may go on reacting.", "rev-vdW-DF2": 548.0, "optB88-vdW": 473.0}, {"member": "C54-TiSi₂(131)", "note": "With shared crowding, 673 K. That rate is an upper bound, and the pressure can be several powers of ten off, so any etching, onset or end of growth there is unsure. Whether the film grows up to 400 °C in rev-vdW-DF2 is reversed if a metal atom can join or leave the film with one halogen, as at a kink.", "rev-vdW-DF2": 698.0, "r²SCAN+rVV10": 773.0, "optB88-vdW": 698.0, "RPBE": 648.0}, {"member": "Ti₅Si₃(0001)", "note": "None up to 923 K in rev-vdW-DF2, r²SCAN+rVV10, optB88-vdW and RPBE. TiF3 leaves as fast as its vapour pressure in the model allows at 375 to 500 °C in r²SCAN+rVV10; 325 to 400 °C in optB88-vdW. That rate is an upper bound, and the pressure can be several powers of ten off, so any etching, onset or end of growth there is unsure. In rev-vdW-DF2 at 375 to 400 °C a dose converts or removes nearly all of the main solid in the one layer within reach, so with a deeper reach it might go on."}]}, {"quantity": "the width of the film's window of self-limited growth up to 400 °C, in K (25 for each temperature in it)", "methods_and_checks": ["Our own mean-field simulations of thermal ALD on one face of the film, every 25 °C from 50 to 650 °C, with rate constants from plane-wave DFT: rev-vdW-DF2's structures and vibrations, and each functional's single points. Doses are 10 Pa of the precursor for 2 s and 100 Pa of each co-reactant for 10 s. optB88-vdW is close kin to rev-vdW-DF2, and RPBE has no dispersion, which can give a molecule a false barrier to landing. The model has only the film's own surface and buries free carbon only where a quantity says so, so it can miss the decomposition that ends a real window. It assumes that by-products never return, so that an uphill cycle can run, that a dose of Si or B limits itself, and that just one layer of a compound film can react in a cycle, and mixes freely. It also assumes that H and a co-reactant's own species don't crowd the precursor's, though in DFT's layers they do. Many windows rest on that, so a note gives rev-vdW-DF2's value with shared crowding where it differs. Each cycle has its own list of steps, whose choice can change a carbon-bearing precursor's growth hundreds of times, and decide whether there is any. A full layer can jam, since a step's products need their whole size in it, which can give a false lack of growth. Growth counts as the film's where it's near its composition, the precursor doesn't go on depositing with its residues, and no one foreign solid stays favoured, with over one atom a nm² of its foreign elements on the face, through all the doses (in unlimited growth, the precursor's) of the last cycle, or of most of the last ones where they swing. One usually is after some dose, so a real film may be impure. Growth doesn't count as self-limited where a longer dose of the precursor, or of a co-reactant with Al or Zn, was found to raise the deposit steeply, to several layers. All four functionals put every checked deposition from a halide, a carbonyl or RuO4 too far uphill, by about half of its enthalpy's mean size, so a lack of growth, or etching, may be false even where they agree. This model missed our pass mark against published processes (70% of each outcome right, and temperatures within 50 K, better than guessing their median and 75% in order). So did an earlier version, whose cases guided its changes. It ran at its own doses, on flat faces, and is fitted to no case, but wasn't built blind to any. Growth counted, self-limited or not, at any temperature that the paper tried, unless one foreign solid stayed favoured. The figures are rev-vdW-DF2's. Its new cases are too few for a pass. Of 6 processes that grew the metal, it grew it in 3, but all of those are just old cases with one more dose. In 6 that grew an oxide or a nitride, it grew no metal, but nothing else either. For 7 precursors, its temperatures of decomposition were a mean 219 K from the published ones (42% of the absolute temperature; +162 K with its sign), or 120 K (23%; +40 K) if their carbon can become graphite, against 85 K for guessing their median. Many of the published ones are only upper bounds, and one is disputed. On the old cases, which are no test of the changes, it grew the metal in 19 of the 24 that did (RPBE in 4, and rev-vdW-DF2 in 2 if every adsorbate crowds every other), and wrongly in 3 of the 11 that didn't. It was off by 78 K (16%; +58 K) in 18 lowest reported temperatures of growth, against 47 K for guessing, and by 267 K (50%; +255 K) in 8 of decomposition, or 126 K (24%; +37 K) with graphite, against 86 K. Temperatures outside 50 to 650 °C count as those ends, and without graphite 9 of the 15 precursors didn't decompose below 650 °C. Most of the processes that grew the metal burn the ligands of Ru, Rh or Ir, and none confirms the model's growth from a chloride, or of a silicide or an aluminide. The model also missed our pass mark on published processes for Co, Cu, Ni, Pt, W and four nitrides, with no silicide or aluminide among them. They were listed beforehand, but the model was then changed after runs on closely related cycles, and a few weren't calculated. In rev-vdW-DF2 it grew the metal in 13 of 15 that did (7 if every adsorbate crowds every other, and 4 in RPBE), though two of those were only a Cu precursor's own decomposition. The count stayed at 13 until more of nitrogen's steps were added, which made it 14, but that came after these results had been seen, so the gain is no test. It grew the metal in just 2 of 12 more that had been set aside as poorer tests. It grew a conducting nitride in 2 of 10 that did, and only from 450 °C. Of 28 that gave an oxide, another nitride or nothing, it wrongly grew the conductor in 11 (4 with that crowding), and nothing in 14. With O₂ or O₃ as the only co-reactant, all 12 processes of Co, Cu, Ni and W really gave oxides, but it gave the metal in 7. It was off by a mean 122 K (23% of the absolute temperature; +89 K with its sign) in 11 lowest reported temperatures of growth, most of all on the nitrides, against 79 K for guessing their median. In 11 temperatures of decomposition, many only bounds and none on Cu or Ni, it was off by 264 K (51%; +264 K), or 135 K (26%; +84 K) with graphite, against 66 K. Those figures count as 650 °C the 2 that didn't grow below that, and the 7 that didn't decompose (1 with graphite)."], "members": [{"member": "C49-TiSi₂(021)", "note": "With shared crowding, 125 K. TiF3 leaves as fast as its vapour pressure in the model allows at 375 to 450 °C in r²SCAN+rVV10; 325 to 350 °C in optB88-vdW. That rate is an upper bound, and the pressure can be several powers of ten off, so any etching, onset or end of growth there is unsure. In rev-vdW-DF2 at 350 to 400 °C a dose converts or removes nearly all of the main solid in the one layer within reach, so with a deeper reach it might go on.", "RPBE": 0.0}, {"member": "C54-TiSi₂(111)", "note": "With shared crowding, 0 K. TiF3 leaves as fast as its vapour pressure in the model allows at 375 to 425 °C in r²SCAN+rVV10; 325 to 350 °C in optB88-vdW. That rate is an upper bound, and the pressure can be several powers of ten off, so any etching, onset or end of growth there is unsure. In rev-vdW-DF2 at 350 to 400 °C a dose converts or removes nearly all of the main solid in the one layer within reach, so with a deeper reach it might go on. Near or below the simulated amounts of Si*, DFT's layers rebuild the face or react, so their saturation is unsure, and a real face may go on reacting.", "rev-vdW-DF2": 150.0, "RPBE": 0.0}, {"member": "C54-TiSi₂(131)", "note": "With shared crowding, 25 K. That rate is an upper bound, and the pressure can be several powers of ten off, so any etching, onset or end of growth there is unsure. Whether the film grows up to 400 °C in rev-vdW-DF2 is reversed if a metal atom can join or leave the film with one halogen, as at a kink.", "rev-vdW-DF2": 0.0, "r²SCAN+rVV10": 0.0, "optB88-vdW": 0.0}, {"member": "Ti₅Si₃(0001)", "note": "TiF3 leaves as fast as its vapour pressure in the model allows at 375 to 500 °C in r²SCAN+rVV10; 325 to 400 °C in optB88-vdW. That rate is an upper bound, and the pressure can be several powers of ten off, so any etching, onset or end of growth there is unsure. In rev-vdW-DF2 at 375 to 400 °C a dose converts or removes nearly all of the main solid in the one layer within reach, so with a deeper reach it might go on.", "rev-vdW-DF2": 0.0, "r²SCAN+rVV10": 0.0, "optB88-vdW": 0.0, "RPBE": 0.0}]}]}